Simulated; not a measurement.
{"title": "Ordered monolayers of R–PO(OH)₂ (R = 11-aminoundecyl) on bare Co(0001)", "method": "Plane-wave PAW DFT in VASP 6.6.1, at 0 K with no vibrations. rev-vdW-DF2 relaxed the structures, and r²SCAN+rVV10, optB88-vdW and BEEF-vdW are single points on those. The three vdW-DFs use VASP's recommended PAW datasets at 500 eV, and r²SCAN+rVV10 harder ones at 600 eV. The single points have real-space projectors, a dipole correction and on a metal a finer mesh of k-points than the relaxations. Smearing is Gaussian, of 0.15 eV on a metal and otherwise 0.03, and energies are extrapolated to none. At each density, rigid molecules with extended chains were packed from random starts, the learned potential PET-MAD-S with D3 relaxed and varied the best of those, and DFT relaxed the lowest few. The free molecule is the lowest of up to four conformers, with its chain extended. A second search on the potential began from the lowest arrangements of the heads and their protons that it had found with ethyl tails. The face is a ferromagnet, with collinear spins.", "known_errors": "This kind of calculation missed our marks against measured monolayers, each of which was compared at its measured density, or else at the one with the lowest energy per molecule. For 33 layers the change of work function was off by 0.5 to 0.6 eV (69 to 87%, by the functional), mostly too negative, which is about as poor as guessing one value. Only 8 of those were measured from a clean face, and there rev-vdW-DF2 was off by 0.4 eV (56%). The tilts of 22 were off by 23° (109%), mostly too large. The thicknesses of 13 were off by 18%, and the densities of 18 by 19%, both mostly too small. The energies are unchecked. A second, harder search of 55 random layers found a packing over 0.1 eV lower for 3 of them, by up to 0.3 eV (16%). It moved their changes of work function, which depend strongly on the packing, by about 0.14 eV (12%) on average, and by up to 1.6 eV. Finer k-points moved 16 layers' energies by at most 0.02 eV (0.3% on average). The layer is a perfect crystal with at most three molecules in its cell, on a flat face. So small a cell can space the heads unevenly, which overstates a layer's crowding. A real layer has disordered chains, domains and pinholes, and may rebuild the face, as thiolates do on Cu, Ag and Au by binding adatoms. The search started from the stated form of the head, with acidic protons free to move, so another form may be lower. No barrier to forming the layer, or to its falling apart, was calculated. The energies leave out the entropy that a gas loses on binding, and any solvent, so they don't by themselves say which density forms. ", "face": {"name": "bare Co(0001)", "made": "The slab was cut from the bulk crystal, with 4 atomic layers. The lowest 2 are held at the bulk's places. It keeps the lattice constants of r²SCAN+rVV10, and was relaxed again in each layer's own cell."}, "molecule": {"formula": "C₁₁H₂₆NO₃P", "smiles": "OP(=O)(O)CCCCCCCCCCCN", "R": "11-aminoundecyl"}, "equation": "R–PO(OH)₂ → RPO₃H* + ½ H₂", "notation": "* marks what is on the face, and a negative energy is downhill from the clean face and the gas. A tilt is from the face's normal, and the thickness runs from the clean face's highest atom to each molecule's highest, both other than H, and is averaged over the cell's molecules. The change of work function is that of the vacuum level over the face, against that under the slab. The change of moment is the whole cell's spin less the clean slab's, and is uncertain by about 0.2 μB, a third of a thiolate's.", "layers": [{"molecules_per_nm²": 4.76, "area_per_molecule_Å²": 21.0, "molecules_in_the_cell": 1, "k_points": "8×10, and 6×7 in r²SCAN+rVV10", "energy_of_the_equation_per_molecule_eV": {"rev-vdW-DF2": -2.66, "r²SCAN+rVV10": -2.78, "optB88-vdW": -3.16, "BEEF-vdW": -2.1}, "energy_per_area_in_rev-vdW-DF2_eV_per_nm²": -12.7, "change_of_work_function_eV": {"rev-vdW-DF2": -2.16, "r²SCAN+rVV10": -2.2, "optB88-vdW": -2.1, "BEEF-vdW": -1.93}, "change_of_moment_per_molecule_μB": {"rev-vdW-DF2": 0.0, "r²SCAN+rVV10": 0.3, "optB88-vdW": 0.0, "BEEF-vdW": 0.0}, "work_function_of_the_clean_slab_eV": {"rev-vdW-DF2": 5.23, "r²SCAN+rVV10": 5.12, "optB88-vdW": 5.24, "BEEF-vdW": 5.14}, "tilt_of_each_tail_degrees": [21], "thickness_Å": 17.3, "gauche_bonds_within_the_cell's_tails": 0, "each_molecule's_bonds_to_the_face_Å": ["O–Co 2.02, O–Co 2.06"], "packings_relaxed_with_the_potential": 239, "DFT's_other_packings_above_it_eV_per_molecule": [0.04, 0.09, 0.1]}, {"molecules_per_nm²": 3.81, "area_per_molecule_Å²": 26.3, "molecules_in_the_cell": 1, "k_points": "7×10, and 5×7 in r²SCAN+rVV10", "energy_of_the_equation_per_molecule_eV": {"rev-vdW-DF2": -2.55, "r²SCAN+rVV10": -2.84, "optB88-vdW": -3.07, "BEEF-vdW": -1.63}, "energy_per_area_in_rev-vdW-DF2_eV_per_nm²": -9.7, "change_of_work_function_eV": {"rev-vdW-DF2": -2.45, "r²SCAN+rVV10": -2.55, "optB88-vdW": -2.4, "BEEF-vdW": -2.27}, "change_of_moment_per_molecule_μB": {"rev-vdW-DF2": 0.0, "r²SCAN+rVV10": 0.4, "optB88-vdW": 0.1, "BEEF-vdW": 0.1}, "work_function_of_the_clean_slab_eV": {"rev-vdW-DF2": 5.22, "r²SCAN+rVV10": 5.12, "optB88-vdW": 5.23, "BEEF-vdW": 5.14}, "tilt_of_each_tail_degrees": [52], "thickness_Å": 12.4, "gauche_bonds_within_the_cell's_tails": 0, "each_molecule's_bonds_to_the_face_Å": ["O–Co 2.06, O–Co 2.10, O–Co 2.21"], "packings_relaxed_with_the_potential": 239, "DFT's_other_packings_above_it_eV_per_molecule": [0.01, 0.02]}, {"molecules_per_nm²": 3.17, "area_per_molecule_Å²": 31.5, "molecules_in_the_cell": 1, "k_points": "6×10, and 4×7 in r²SCAN+rVV10", "energy_of_the_equation_per_molecule_eV": {"rev-vdW-DF2": -2.61, "r²SCAN+rVV10": -2.76, "optB88-vdW": -3.12, "BEEF-vdW": -1.87}, "energy_per_area_in_rev-vdW-DF2_eV_per_nm²": -8.3, "change_of_work_function_eV": {"rev-vdW-DF2": -1.61, "r²SCAN+rVV10": -1.68, "optB88-vdW": -1.56, "BEEF-vdW": -1.45}, "change_of_moment_per_molecule_μB": {"rev-vdW-DF2": 0.1, "r²SCAN+rVV10": 0.4, "optB88-vdW": 0.1, "BEEF-vdW": 0.1}, "work_function_of_the_clean_slab_eV": {"rev-vdW-DF2": 5.22, "r²SCAN+rVV10": 5.11, "optB88-vdW": 5.24, "BEEF-vdW": 5.13}, "tilt_of_each_tail_degrees": [58], "thickness_Å": 11.0, "gauche_bonds_within_the_cell's_tails": 0, "each_molecule's_bonds_to_the_face_Å": ["O–Co 1.99, O–Co 2.01"], "packings_relaxed_with_the_potential": 236, "DFT's_other_packings_above_it_eV_per_molecule": [0.05, 0.19]}], "between_the_densities": {"molecules_per_nm²_with_the_lowest_energy_per_molecule": {"rev-vdW-DF2": 4.76, "r²SCAN+rVV10": 3.81, "optB88-vdW": 4.76, "BEEF-vdW": 4.76}, "one_density_is_within_0.05_eV_of_the_lowest_in_every_method": false, "energy_of_each_added_molecule_eV": {"from 3.17 to 3.81 per nm²": {"rev-vdW-DF2": -2.3, "r²SCAN+rVV10": -3.2, "optB88-vdW": -2.8, "BEEF-vdW": -0.4}, "from 3.81 to 4.76 per nm²": {"rev-vdW-DF2": -3.1, "r²SCAN+rVV10": -2.5, "optB88-vdW": -3.5, "BEEF-vdW": -4.0}}, "note": "An added molecule's energy is a small difference between two layers, which magnifies their errors several times."}, "structure_of_one_layer": {"molecules_per_nm²": 4.76, "cell_Å": [[-4.927, 0.0, 0.0], [0.0, -4.267, 0.0], [0.0, 0.0, 42.0]], "atoms_Å": ["Co -3.69 -0.71 1.00 held", "Co -2.46 -1.42 3.00 held", "Co -3.71 -0.70 5.05", "Co -2.47 -1.42 6.93", "Co -1.23 -0.71 1.00 held", "Co 0.00 -1.42 3.00 held", "Co -1.23 -0.71 5.03", "Co -0.03 -1.43 6.99", "Co -2.46 -2.84 1.00 held", "Co -1.23 -3.56 3.00 held", "Co -2.48 -2.85 5.03", "Co -1.24 -3.55 6.94", "Co 0.00 -2.84 1.00 held", "Co -3.69 -3.56 3.00 held", "Co 0.02 -2.84 5.06", "Co -3.68 -3.58 7.06", "O -0.73 -1.95 8.81", "P 0.26 -2.59 9.81", "O 1.21 -1.50 10.45", "O 1.14 -3.66 9.11", "C -0.68 -3.27 11.19", "C 0.11 -3.50 12.48", "C -0.76 -4.10 13.59", "C 0.03 -4.40 14.86", "C -0.81 -5.00 15.98", "C -0.01 -5.32 17.25", "C -0.86 -5.92 18.37", "C -0.07 -6.24 19.63", "C -0.93 -6.84 20.75", "C -0.14 -7.18 22.01", "C -1.02 -7.76 23.11", "N -0.20 -8.15 24.28", "H 1.28 -4.91 9.88", "H -1.51 -2.55 11.35", "H -1.15 -4.20 10.82", "H 0.54 -2.55 12.82", "H 0.96 -4.18 12.28", "H -1.23 -5.04 13.22", "H -1.59 -3.41 13.82", "H 0.87 -5.09 14.62", "H 0.51 -3.47 15.22", "H -1.30 -5.93 15.62", "H -1.64 -4.30 16.23", "H 0.47 -4.39 17.61", "H 0.81 -6.01 17.00", "H -1.69 -5.22 18.62", "H -1.35 -6.84 18.00", "H 0.42 -5.32 20.00", "H 0.75 -6.95 19.38", "H -1.74 -6.13 21.00", "H -1.43 -7.76 20.37", "H 0.37 -6.28 22.39", "H 0.66 -7.91 21.77", "H -1.53 -8.67 22.75", "H -1.81 -7.02 23.36", "H -0.80 -8.49 25.03", "H 0.28 -7.32 24.64"]}, "run_times": ["rev-vdW-DF2 relaxation of a molecule in VASP, with the learned potential PET-MAD-S choosing the steps, 4 runs (42 atoms): 250 to 518 s each on 32 vCPUs (AMD EPYC, Intel Xeon).", "single points of a molecule in VASP, in rev-vdW-DF2, optB88-vdW, BEEF-vdW (42 atoms): 497 s on 32 vCPUs (AMD EPYC).", "single points of a molecule in VASP, in r²SCAN+rVV10 (42 atoms): 528 s on 32 vCPUs (Intel Xeon).", "rev-vdW-DF2 relaxation of a molecule in VASP, with the learned potential PET-MAD-S choosing the steps (2 atoms): 160 s on 8 vCPUs (AMD EPYC).", "single points of a molecule in VASP, in rev-vdW-DF2, optB88-vdW, BEEF-vdW (2 atoms): 206 s on 8 vCPUs (AMD EPYC).", "single points of a molecule in VASP, in r²SCAN+rVV10 (2 atoms): 183 s on 8 vCPUs (AMD EPYC).", "search over packings with the learned potential PET-MAD-S and D3, 18 runs (28 to 65 atoms): 163 to 859 s each on 16 vCPUs (AMD EPYC, Intel Xeon).", "rev-vdW-DF2 relaxation in VASP, with the learned potential PET-MAD-S choosing the steps, 10 runs (57 to 65 atoms): 2,857 to 13,926 s each on 32 vCPUs (AMD EPYC, Intel Xeon).", "rev-vdW-DF2 relaxation in VASP, with the learned potential PET-MAD-S choosing the steps, 8 runs (16 to 24 atoms): 1,220 to 5,184 s each on 16 vCPUs (AMD EPYC).", "single points in VASP, in rev-vdW-DF2, optB88-vdW, BEEF-vdW, with spin, 10 runs (16 to 65 atoms): 2,452 to 7,263 s each on 32 vCPUs (AMD EPYC, Intel Xeon).", "single points in VASP, in r²SCAN+rVV10, with spin, 6 runs (16 to 65 atoms): 4,333 to 10,125 s each on 32 vCPUs (AMD EPYC, Intel Xeon)."]}